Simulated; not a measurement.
{"formula": "Fr2ThSe3", "space_group": "C2/m", "property": "Bader charges", "method": {"name": "r²SCAN+rVV10, with Bader's analysis of the density", "program": "our DFT code", "known_error": "In our tests on over 100 crystals, our DFT code's and VASP's mean charges of an element differed by 0.01 e in the median, and by about 0.3 e at most, in perchlorates, where our DFT code's match a calculation with all the electrons."}, "notes": ["A Bader charge is not an oxidation state: in a salt it's usually smaller, and in an alloy it also counts how the atoms share the space.", "Our own script averages the atoms' charges, and gives any maximum of the density on a bond between two like atoms of a non-metal or metalloid to those atoms.", "The values leave out spin–orbit coupling.", "The remaining notes are on the crystal's structure and ground state.", "Nearly all the compounds of Fr from which the hull is built are copies of like elements' compounds, so a missing competing phase is likelier than usual.", "The gap in r²SCAN+rVV10 is typically 20 to 30% too narrow, by our tests."], "structure": {"cell": {"a": 7.972, "b": 13.733, "c": 8.914, "beta": 107.46}, "sites": [["Fr", "2a", 0, 0, 0], ["Fr", "2d", 0, 0.5, 0.5], ["Fr", "4g", 0, 0.353, 0], ["Th", "4h", 0, 0.1681, 0.5], ["Se", "4i", 0.1718, 0, 0.6885], ["Se", "8j", 0.2343, 0.1978, 0.3024]], "relaxed_in": "r²SCAN+rVV10", "starting_structure": "a guess, made by putting other elements into another crystal's structure, with its cell estimated from like compounds, by learned potentials and a fit to DFT's volumes"}, "values": {"mean_charges_e": {"Fr": 0.78, "Th": 2.25, "Se": -1.27}, "mean_basin_volumes_Å3": {"Fr": 43.8, "Th": 23.1, "Se": 40.5}}, "ground_state": {"method": "r²SCAN+rVV10", "program": "our DFT code", "energy_above_hull_meV_per_atom": 0, "magnetic_order": "none"}, "run_times": {"this_property": ["Our DFT code, r²SCAN+rVV10 single point with Bader charges (12 atoms, 100 k-points): 24 s on 16 vCPUs (Intel Xeon)."]}}